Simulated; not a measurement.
{"formula": "BaRhAl2", "space_group": "Pnma", "property": "orbital make-up of the electronic states", "method": {"name": "r²SCAN, with Löwdin's projections of the states", "program": "our DFT code", "known_error": "In our tests on 61 crystals, our DFT code and VASP agreed within 0.05 eV on a centre and 1 point on a share nine times in ten, but another choice of orbitals often changes a share by 10 to 60% of itself, and typically moves a centre by 0.1 eV, or by 0.3 for an early metal's d and 0.7 for a metal's p."}, "notes": ["Our DFT code projects the states on free atoms' orbitals, made orthogonal by Löwdin's method, and our own script averages over energy, so counts and shares are approximate.", "A shell's centre is the mean energy of the middle 80% of its filled states, over all its element's atoms, and its marks are the means around their 10% and 90% points. Its count includes its share of the bonds, so a formally empty shell has one too.", "Energies are from the Fermi level, and states are counted down to −12 eV, or −17 for Ba 5p and Al 3p. A shell may have gaps between its marks, so its centre is a mean and needn't be a level. Weight in a distant band can pull a mark far out, and the centre too.", "Densities of states are of both spins, and are converged to about 5%, except beside narrow peaks and in dips. Those at the Fermi level are averaged over about 0.1 eV, so beside a steep edge they take in its tail.", "The rest of the states lies in shells that aren't named, such as most elements' outer s, or in no orbital, as between the atoms. Most metals' empty p shells aren't projected on, so their neighbours' counts and shares take in part of that weight.", "The empty d shell of Ba is projected on for the shares, and not for the counts.", "The d shell of Ba is wide enough to take in part of the neighbours' states, so its weight at the Fermi level can be too high.", "These states are calculated without spin–orbit coupling, which would split Ba 5p."], "caution": "The crystal's structure or ground state is in some doubt; see the notes after the results.", "values": {"filled_shells": {"Ba 5p": {"electrons_per_atom": 5.9, "centre_eV": -13.7, "lower_mark_eV": -14.2, "upper_mark_eV": -12.7}, "Rh 4d": {"electrons_per_atom": 8.6, "centre_eV": -2.59, "lower_mark_eV": -4.1, "upper_mark_eV": -1.4}, "Al 3p": {"electrons_per_atom": 2.4, "centre_eV": -2.7, "lower_mark_eV": -6.9, "upper_mark_eV": -0.4}}, "states_at_the_fermi_level_per_eV_per_atom": 0.65, "mean_states_per_eV_per_atom_in_ranges_from_the_fermi_level": {"−1.5 to 0 eV": 0.51, "−0.3 to 0 eV": 0.54, "0 to 0.3 eV": 0.58, "0 to 1.5 eV": 0.48}, "shares_at_the_fermi_level_percent": {"Al 3p": 45, "Ba 5d": 25, "Rh 4d": 20, "the rest": 10}, "states_at_the_fermi_level_per_eV_per_atom_of_its_element": {"Ba 5d": 0.64, "Rh 4d": 0.53, "Al 3p": 0.59}}, "structure": {"cell": {"a": 16.099, "b": 7.132, "c": 6.34}, "sites": [["Ba", "4c", 0.095, 0.25, 0.352], ["Ba", "4c", 0.3672, 0.25, 1.0084], ["Rh", "4c", 0.1954, 0.25, 0.7759], ["Rh", "4c", 0.4297, 0.25, 0.541], ["Al", "8d", 0.0595, 0.0652, 0.87], ["Al", "8d", 0.2065, 0.5578, 1.0125]], "relaxed_in": "r²SCAN", "starting_structure": "a guess, made by putting other elements into a known structure and scaling its cell"}, "ground_state": {"method": "r²SCAN", "program": "our DFT code", "energy_above_hull_meV_per_atom": 133, "magnetic_order": "none"}, "notes_on_the_results": {"notes": ["Within 1.5 eV of the Fermi level the density of states, per eV and atom and averaged over about 0.1 eV, is highest (0.67) at −0.05 eV. Within 1.5 eV of the Fermi level it is lowest (0.30) at the upper end of that range.", "The remaining notes are on the crystal's structure and ground state.", "The crystal's relaxation moved far from the starting structure.", "Another structure of this formula, one built by analogy with a form of BaRhIn₂, in space group Cmcm, lies 72 meV per atom below the crystal."]}, "run_times": {"this_property": ["Our DFT code, r²SCAN single point with density of states, 2 runs (32 atoms, 90 k-points, 396-point k-mesh for the density of states): 2.5 to 4.0 min each on 16 vCPUs (Intel Xeon).", "Of these, the runs added for the analysis of the shells (methods run: r²SCAN) used 40 vCPU-minutes.", "Of these, the runs added for the analysis of the Fermi level (methods run: r²SCAN) used 64 vCPU-minutes.", "A calculation may also rest on runs that weren't added for it."]}}